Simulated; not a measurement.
{"series": "Adsorption of Mo(CO)6 on monoclinic HfO₂(001)", "what_changes": "how the surface is ended", "about": "These values are gathered from the members' own records, and the series may have further members that aren't given here. A pair of members is compared in the methods that have both. The methods disagree on it if two put it in opposite orders, each by more than any stated margin, and it's otherwise too close to tell if one is within that margin. Signs are counted likewise. A percentage is null where the mean size is within the margin. Agreement between methods doesn't show that they're right.", "quantities": [{"quantity": "adsorption energy, in eV", "methods_and_checks": ["Plane-wave PAW DFT, with one adsorbate in a periodic slab's cell. A learned potential proposed the poses, r²SCAN+rVV10 relaxed the best, and the other functionals took its lowest structure, which they relaxed again on metals and left as it was elsewhere, so another form may be lower in them. Each value is for the lowest structure found in which the adsorbate stays whole, counted from the clean slab and the free adsorbate, and is negative for binding. A member that reacted in every start, or in effect in its lowest structure, is missing. Reactions weren't searched for and no barrier was calculated, so a member with no remark on a lower product may be only metastable too. Members can also differ in their cell, as each one's coverage shows, and unlike surfaces in their slab's thickness and in how fully they're ended."], "members": [{"member": "bare monoclinic HfO₂(001)", "note": "0.9 per nm²; O bonded to the surface's Hf at 2.08 Å, with 2 Hf–O bonds of the slab opened; counted from a metastable form of the clean slab; its class is unchecked against measurements", "r²SCAN+rVV10": -2.29, "rev-vdW-DF2": -1.71, "RPBE-D3": -1.28, "HSE06-D3": -2.53, "ωB97M-V": -2.15}, {"member": "fluorinated monoclinic HfO₂(001), with 7.6 bridging F per nm²", "note": "0.9 per nm²; O bonded to the surface's Hf at 2.50 Å; counted from a metastable form of the clean slab; its class is unchecked against measurements", "r²SCAN+rVV10": -0.99, "rev-vdW-DF2": -0.7, "RPBE-D3": -0.55, "HSE06-D3": -1.01, "ωB97M-V": -1.03}, {"member": "aminated monoclinic HfO₂(001), with 3.8 bridging NH₂ and 3.8 bridging OH per nm²", "note": "0.9 per nm²; O partly bonded to the surface's Hf at 3.02 Å; counted from a metastable form of the clean slab; its class is unchecked against measurements", "r²SCAN+rVV10": -0.64, "rev-vdW-DF2": -0.43, "RPBE-D3": -0.54, "HSE06-D3": -0.76, "ωB97M-V": -0.7}, {"member": "hydroxylated monoclinic HfO₂(001), with 7.6 bridging OH per nm²", "note": "0.9 per nm²; O partly bonded to the surface's Hf at 3.04 Å, hydrogen-bonded; its class is unchecked against measurements", "r²SCAN+rVV10": -0.74, "rev-vdW-DF2": -0.53, "RPBE-D3": -0.63, "HSE06-D3": -0.84, "ωB97M-V": -0.79}], "agreement": {"margin": 0.05, "all methods": {"on_each_member's_sign": {"agree": 4, "disagree": 0}, "on_each_pair's_order": {"agree": 4, "disagree": 1, "too_close_to_tell": 1}}, "rev-vdW-DF2 against r²SCAN+rVV10": {"on_each_member's_sign": {"agree": 4, "disagree": 0}, "on_each_pair's_order": {"agree": 6, "disagree": 0}, "mean_difference": 0.323, "mean_absolute_difference_as_percent_of_the_mean_size": 27.7, "mean_absolute_difference_in_changes_between_members_as_percent_of_their_mean_size": 22.9}, "RPBE-D3 against r²SCAN+rVV10": {"on_each_member's_sign": {"agree": 4, "disagree": 0}, "on_each_pair's_order": {"agree": 4, "disagree": 1, "too_close_to_tell": 1}, "mean_difference": 0.415, "mean_absolute_difference_as_percent_of_the_mean_size": 35.6, "mean_absolute_difference_in_changes_between_members_as_percent_of_their_mean_size": 58.8}, "HSE06-D3 against r²SCAN+rVV10": {"on_each_member's_sign": {"agree": 4, "disagree": 0}, "on_each_pair's_order": {"agree": 6, "disagree": 0}, "mean_difference": -0.12, "mean_absolute_difference_as_percent_of_the_mean_size": 10.3, "mean_absolute_difference_in_changes_between_members_as_percent_of_their_mean_size": 13.1}, "ωB97M-V against r²SCAN+rVV10": {"on_each_member's_sign": {"agree": 4, "disagree": 0}, "on_each_pair's_order": {"agree": 6, "disagree": 0}, "mean_difference": -0.0025, "mean_absolute_difference_as_percent_of_the_mean_size": 6.2, "mean_absolute_difference_in_changes_between_members_as_percent_of_their_mean_size": 11.7}}}]}